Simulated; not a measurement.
{"material": "amorphous Si₁₁Ga₅Te₈₄", "family": "chalcogenide glasses", "design": {"Ge": 0, "As": 0, "Sb": 0, "Si": 11, "Ga": 5, "chalcogens": {"Te": 100}}, "nominal_atomic_percent": {"Si": 11, "Ga": 5, "Te": 84.0}, "method": "One small cell of this glass, which a learned potential quenched from the melt. r²SCAN-D3 in the DFT code relaxed the atoms without spin, in a cell whose volume the potential had set, and HSE06 was run on the result. A gap lies between a cell's highest filled and lowest empty levels at Γ. The gap without tail states leaves about four orbitals per hundred atoms out of each band. The formation energy is from the elements' crystals, with no correction. The quench is many orders of magnitude faster than any real melt's, and the glass has no hydrogen or pores, so a deposited film may be denser or lighter. This composition may crystallise or unmix when it is really melted. In tests r²SCAN-D3 lowered the potential's resting cells by 20 to 75 meV/atom, so the potential's structures are approximate.", "check_against_measurements": "None of these values has been checked against measurements.", "atoms_in_the_cell": {"Ga": 4, "Si": 9, "Te": 68}, "shows_crystalline_order": false, "formation_energy_ev_per_atom": 0.03, "r2scan_gap_ev": 0.444, "r2scan_gap_without_tail_states_ev": 1.004, "hse06_gap_ev": 0.618, "hse06_gap_without_tail_states_ev": 1.355, "relaxation": {"converged": true, "steps": 41, "energy_change_ev": -4.046, "largest_force_left_ev_per_angstrom": 0.054}, "structure_from_the_learned_potential": {"cubic_cell_side_angstrom": 14.29, "positions_angstrom": {"Ga": [[13.35, 2.925, 3.435], [11.252, 11.608, 13.928], [13.892, 11.464, 7.592], [5.926, 6.486, 8.764]], "Si": [[1.048, 3.306, 9.398], [6.133, 8.68, 5.817], [4.613, 0.192, 0.075], [11.074, 4.018, 0.38], [4.252, 12.406, 13.272], [10.206, 0.722, 13.719], [14.041, 0.404, 9.46], [1.789, 6.864, 3.563], [6.3, 0.297, 6.907]], "Te": [[5.7, 10.726, 0.184], [12.628, 0.433, 3.881], [9.584, 0.883, 1.909], [5.743, 2.075, 3.317], [13.373, 3.106, 0.82], [10.233, 7.437, 2.525], [4.144, 3.77, 13.44], [1.864, 11.582, 13.416], [3.15, 9.612, 8.791], [6.943, 8.832, 8.192], [8.666, 8.273, 13.191], [11.548, 0.061, 9.527], [10.011, 7.498, 10.225], [5.596, 6.061, 12.765], [0.533, 1.763, 7.451], [13.478, 8.913, 8.024], [0.317, 1.942, 11.379], [10.252, 2.954, 12.537], [1.292, 5.188, 12.721], [12.121, 9.374, 10.37], [13.981, 9.956, 2.114], [1.051, 12.546, 9.455], [12.98, 9.633, 13.828], [2.312, 9.146, 11.83], [10.419, 2.689, 6.012], [3.523, 3.714, 9.495], [11.062, 11.57, 3.928], [9.262, 3.624, 2.094], [8.352, 13.727, 12.527], [10.325, 6.501, 7.604], [13.6, 7.395, 3.31], [6.43, 9.603, 12.01], [3.509, 9.028, 5.831], [12.469, 13.901, 13.69], [6.797, 1.486, 9.073], [9.525, 11.548, 1.644], [2.328, 4.823, 2.2], [9.627, 3.919, 8.354], [2.239, 6.418, 6.0], [1.416, 13.139, 1.623], [6.22, 1.803, 13.263], [9.587, 10.856, 7.688], [4.582, 11.977, 4.781], [2.18, 7.447, 14.114], [6.942, 10.551, 4.336], [13.131, 5.947, 11.58], [0.906, 13.971, 4.676], [10.159, 9.333, 5.408], [3.326, 8.695, 2.828], [0.66, 11.268, 5.201], [5.788, 13.803, 2.205], [7.69, 7.903, 1.536], [5.065, 12.37, 10.891], [11.39, 6.507, 0.041], [7.225, 5.23, 10.699], [4.24, 0.817, 9.968], [5.071, 12.423, 7.498], [12.071, 4.699, 4.874], [6.775, 6.534, 4.656], [8.351, 0.015, 5.608], [14.028, 5.41, 8.945], [9.841, 11.49, 11.689], [4.431, 1.552, 5.673], [3.377, 6.809, 9.451], [2.397, 1.257, 0.585], [11.613, 12.884, 7.138], [6.093, 4.846, 6.714], [1.551, 3.163, 4.283]]}}, "structure_relaxed_by_dft": {"cubic_cell_side_angstrom": 14.29, "positions_angstrom": {"Ga": [[13.361, 3.212, 3.624], [11.204, 11.594, 13.819], [14.173, 11.339, 7.43], [5.858, 6.722, 9.023]], "Si": [[0.839, 3.342, 9.472], [6.323, 8.319, 5.513], [4.517, 0.182, 0.35], [10.913, 4.083, 0.454], [4.07, 12.766, 13.038], [9.933, 0.742, 13.657], [14.158, 0.188, 9.605], [2.084, 6.837, 3.258], [6.583, 0.816, 7.214]], "Te": [[5.088, 10.925, 0.138], [12.795, 0.607, 3.655], [9.442, 0.905, 1.871], [4.993, 1.362, 3.88], [13.246, 3.321, 0.99], [9.888, 7.351, 2.29], [4.211, 3.382, 12.665], [1.536, 12.289, 12.953], [3.892, 10.028, 8.387], [7.393, 8.542, 7.795], [8.463, 9.243, 13.183], [11.825, 13.61, 10.16], [10.586, 7.481, 10.209], [5.199, 5.933, 12.899], [0.053, 1.791, 7.639], [13.893, 8.757, 7.837], [0.593, 1.769, 11.468], [10.096, 3.01, 12.595], [1.102, 5.003, 12.806], [12.513, 9.366, 10.131], [13.442, 9.575, 2.259], [1.414, 12.534, 9.176], [13.027, 9.749, 13.749], [2.326, 9.523, 11.966], [10.858, 1.815, 6.049], [3.164, 4.104, 9.091], [10.994, 12.038, 3.659], [9.215, 3.715, 2.231], [8.071, 13.708, 12.493], [8.791, 5.429, 7.807], [13.832, 6.915, 2.765], [5.895, 9.277, 12.322], [3.828, 9.15, 5.672], [12.212, 13.989, 13.311], [6.92, 2.05, 9.404], [9.413, 11.641, 1.449], [2.814, 4.581, 2.357], [9.728, 2.886, 8.515], [2.449, 6.652, 5.784], [1.37, 12.863, 1.501], [6.214, 1.919, 13.997], [10.134, 10.585, 7.213], [5.942, 11.909, 5.675], [1.925, 7.585, 13.932], [7.163, 10.042, 3.892], [13.296, 6.341, 11.583], [1.028, 14.01, 4.618], [11.366, 9.582, 4.957], [3.369, 8.695, 2.25], [0.889, 11.324, 5.013], [5.572, 13.343, 2.365], [7.138, 7.617, 1.9], [5.002, 12.684, 10.728], [10.811, 6.526, 14.126], [7.237, 5.815, 11.043], [4.108, 1.201, 9.739], [7.394, 12.837, 7.863], [11.756, 4.347, 5.349], [6.455, 6.08, 4.384], [7.575, 1.658, 5.005], [13.265, 4.995, 9.171], [9.522, 11.347, 11.652], [4.083, 0.805, 6.842], [3.365, 7.532, 9.51], [2.226, 1.135, 0.878], [11.869, 12.776, 7.296], [6.124, 4.833, 7.109], [1.535, 3.539, 4.561]]}}, "run_times": ["a learned potential's quench at 0.5 K/ps in LAMMPS, 4 melts to a run, 4 runs (400 atoms): 5,116 to 5,162 s each on 4 vCPUs (AMD EPYC).", "a learned potential's quench of 6 small cells in LAMMPS (81 atoms): 170 s on 4 vCPUs (AMD EPYC).", "r²SCAN-D3 relaxation, 6 runs (81 atoms): 327 to 973 s each on 16 vCPUs (AMD EPYC, Intel Xeon).", "r²SCAN-D3 single point, 6 runs (81 atoms): 10 to 16 s each on 16 vCPUs (AMD EPYC).", "HSE06 single point, 6 runs (81 atoms): 29 to 43 s each on 16 vCPUs (AMD EPYC)."]}